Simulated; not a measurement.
{"formula": "Ba4HfIr3O12", "space_group": "R-3m", "property": "plasma frequency and Fermi velocity", "method": {"name": "r²SCAN", "program": "The DFT code and BoltzTraP2 26.3.1", "known_error": "In our tests on 28 metals, its plasma frequencies missed the measured ones by 13% in the median and were mostly too high, most of all in the magnets Fe and FeSn, at 1.7 and 2.6 times the measured."}, "notes": ["BoltzTraP2 interpolated the bands from 213 irreducible k-points. The sums over the Fermi surface are at 300 K, without spin–orbit coupling. The plasma frequency is Drude's, unscreened. All electrons are taken to have one mean free path λ, which isn't calculated. Correlations that make electrons heavier are left out.", "These are the figures of the magnetic order that is given, and can change much with that order.", "The remaining notes are on the crystal's structure and ground state.", "Without a U, r²SCAN can turn an insulating oxide or halide with moments into a metal.", "r²SCAN can give a metal moments that are too large, or that the real one lacks, and can choose the wrong order."], "values": {"plasma_frequency_eV": 0.95, "rms_fermi_velocity_1e5_m_per_s": 1.26, "resistivity_times_mean_free_path_1e-16_ohm_m2": 71.9, "lowest_plasma_frequency_eV": 0.86, "highest_plasma_frequency_eV": 1.11, "resistivity_times_mean_free_path_along_best_axis_1e-16_ohm_m2": 57.8, "resistivity_times_mean_free_path_along_worst_axis_1e-16_ohm_m2": 81.9, "spin_polarisation_of_current_percent": -63}, "structure": {"cell": {"a": 5.809, "c": 28.84}, "sites": [["Ba", "6c", 0, 0, 0.1285], ["Ba", "6c", 0, 0, 0.2867], ["Hf", "3a", 0, 0, 0], ["Ir", "3b", 0, 0, 0.5], ["Ir", "6c", 0, 0, 0.4128], ["O", "18h", 0.1586, 0.8414, 0.4569], ["O", "18h", 0.1644, 0.8356, 0.626]], "relaxed_in": "r²SCAN", "starting_structure": "a guess, made by putting other elements into another crystal's structure, and relaxing or resizing it with learned potentials"}, "ground_state": {"method": "r²SCAN", "program": "dft", "energy_above_hull_meV_per_atom": 0, "magnetic_order": "ferromagnetic", "kind_of_order_is_decided_in_this_method": false}, "notes_on_the_results": {"notes": ["The plasma frequency is 0.86 eV in the ab plane and 1.11 along c, with a root mean square of 0.95.", "The resistivity times λ is 81.9 × 10⁻¹⁶ Ω m² in the ab plane and 57.8 along c, with a harmonic mean of 71.9.", "The mean plasma frequency is 0.41 eV for the majority spin and 0.86 eV for the minority spin, which add in squares. In these sums the two spins have 0.10 and 0.20 states per eV and atom, with root-mean-square velocities of 0.93 and 1.39 × 10⁵ m/s. With one relaxation time, the current's spin polarisation is 63%, in favour of the minority spin.", "The remaining notes are on the crystal's structure and ground state.", "The ground state's Fermi level lies about 0.2 eV below a gap of about 0.3 eV, with 1 hole between them for every 20 atoms."]}, "run_times": {"this_property": ["r²SCAN single point with band energies, 5 runs (20 atoms, 392 k-points, spin-polarised): from 23 s (bands at 35 k-points) to 69 s (bands at 320 k-points) on 16 vCPUs (AMD EPYC), summing to 4.3 min.", "BoltzTraP2, band interpolation and Boltzmann transport, 3 runs (20 atoms, 9 bands): from 3 s (35 irreducible k-points) to 3 s (213 irreducible k-points) on 4 vCPUs, summing to 9 s.", "Together these used 70 vCPU-minutes."]}}